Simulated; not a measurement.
{"material": "amorphous La₅₁Al₃₆Si₁₃ oxide", "family": "silicate, aluminate and oxynitride glasses", "design": {"Al": 36, "Mg": 0, "Sr": 0, "La": 51, "Y": 0, "Sc": 0, "Ta": 0, "Ti": 0, "nitrogen": 0}, "nominal_atomic_percent": {"La": 19.88, "Al": 14.04, "Si": 5.07, "O": 61.01}, "method": "One small cell of this glass, which a learned potential quenched from the melt. r²SCAN in the DFT code relaxed the atoms without spin, in a cell whose volume the potential had set, and HSE06 was run on the result. A gap lies between a cell's highest filled and lowest empty levels at Γ, so tail and defect states count. The formation energy is from the elements' crystals and O₂ and N₂ molecules, with no correction. The quench is many orders of magnitude faster than any real melt's, and the glass has no hydrogen or pores, so a deposited film may be denser or lighter. This composition may crystallise or unmix when it is really melted.", "check_against_measurements": "None of these values has been checked against measurements.", "atoms_in_the_cell": {"Al": 11, "La": 15, "O": 47, "Si": 4}, "shows_crystalline_order": false, "formation_energy_ev_per_atom": -3.42, "r2scan_gap_ev": 4.249, "hse06_gap_ev": 5.288, "relaxation": {"converged": true, "steps": 6, "energy_change_ev": -0.089, "largest_force_left_ev_per_angstrom": 0.058}, "structure_from_the_learned_potential": {"cubic_cell_side_angstrom": 10.431, "positions_angstrom": {"Al": [[3.449, 5.443, 6.239], [6.008, 1.978, 0.439], [2.85, 8.504, 5.66], [1.858, 4.158, 8.517], [1.353, 2.347, 2.648], [6.693, 2.303, 7.933], [5.305, 7.613, 7.186], [5.068, 10.318, 8.829], [5.913, 3.955, 5.108], [3.197, 3.406, 0.683], [4.2, 2.337, 3.126]], "La": [[8.115, 8.989, 7.91], [9.129, 3.36, 4.607], [7.265, 7.218, 4.45], [10.216, 6.562, 0.143], [3.386, 6.498, 3.089], [1.477, 0.381, 7.6], [2.8, 10.126, 0.824], [7.474, 5.236, 8.405], [9.494, 2.48, 0.361], [6.323, 8.452, 1.091], [6.972, 4.859, 1.657], [0.447, 6.443, 6.656], [3.819, 6.335, 9.888], [9.283, 10.126, 3.663], [6.075, 0.252, 4.988]], "O": [[5.576, 8.635, 8.611], [1.533, 8.681, 6.842], [1.312, 0.688, 3.352], [2.884, 0.213, 5.604], [3.92, 0.556, 3.132], [7.08, 9.273, 3.129], [8.773, 4.723, 10.38], [2.147, 4.467, 6.835], [10.304, 1.858, 6.376], [6.096, 2.948, 9.421], [2.574, 6.739, 5.414], [4.631, 2.584, 1.405], [10.183, 2.96, 2.598], [1.875, 2.223, 0.95], [8.05, 1.339, 4.457], [2.583, 8.848, 3.873], [3.337, 0.103, 8.988], [4.296, 6.24, 7.574], [0.579, 2.903, 8.674], [0.896, 8.877, 0.135], [3.896, 8.176, 0.966], [2.698, 3.129, 3.377], [4.64, 8.528, 5.86], [8.825, 6.301, 2.427], [6.522, 3.525, 6.699], [6.059, 0.705, 7.594], [1.417, 5.772, 9.1], [0.995, 6.678, 2.335], [8.445, 2.34, 8.303], [3.397, 5.031, 1.313], [8.649, 8.611, 0.088], [7.396, 2.469, 1.351], [7.878, 9.325, 5.754], [9.776, 0.26, 1.309], [5.78, 6.739, 2.68], [5.415, 2.485, 4.314], [4.575, 5.049, 5.0], [5.652, 0.284, 0.046], [3.257, 3.747, 9.422], [6.874, 6.955, 6.823], [9.779, 7.845, 4.288], [7.221, 4.689, 4.182], [9.246, 7.004, 8.28], [9.865, 0.04, 9.058], [9.472, 4.339, 6.995], [10.382, 5.406, 4.5], [6.202, 6.192, 10.262]], "Si": [[9.801, 2.847, 7.544], [9.901, 9.673, 0.059], [10.178, 6.54, 3.359], [2.643, 0.033, 4.024]]}}, "structure_relaxed_by_dft": {"cubic_cell_side_angstrom": 10.431, "positions_angstrom": {"Al": [[3.452, 5.444, 6.211], [6.026, 1.969, 0.449], [2.854, 8.498, 5.639], [1.87, 4.147, 8.481], [1.395, 2.399, 2.66], [6.686, 2.288, 7.945], [5.277, 7.615, 7.195], [5.046, 10.313, 8.856], [5.932, 3.958, 5.113], [3.222, 3.407, 0.645], [4.206, 2.38, 3.121]], "La": [[8.076, 8.961, 7.93], [9.156, 3.368, 4.607], [7.24, 7.212, 4.482], [10.195, 6.545, 0.136], [3.371, 6.476, 3.068], [1.482, 0.378, 7.582], [2.744, 10.077, 0.853], [7.469, 5.211, 8.418], [9.517, 2.433, 0.348], [6.329, 8.422, 1.12], [6.987, 4.835, 1.658], [0.447, 6.416, 6.653], [3.792, 6.352, 9.86], [9.286, 10.148, 3.667], [6.096, 0.264, 4.989]], "O": [[5.536, 8.624, 8.635], [1.518, 8.683, 6.803], [1.315, 0.758, 3.424], [2.927, 0.255, 5.624], [3.905, 0.603, 3.116], [7.059, 9.281, 3.151], [8.764, 4.687, 10.396], [2.154, 4.454, 6.796], [10.282, 1.819, 6.392], [6.108, 2.944, 9.436], [2.568, 6.737, 5.384], [4.677, 2.656, 1.414], [10.209, 2.97, 2.577], [1.936, 2.203, 0.973], [8.033, 1.341, 4.469], [2.591, 8.9, 3.871], [3.314, 0.079, 9.027], [4.249, 6.256, 7.565], [0.585, 2.9, 8.665], [0.91, 8.83, 0.062], [3.885, 8.153, 1.019], [2.727, 3.209, 3.386], [4.644, 8.532, 5.857], [8.795, 6.321, 2.401], [6.515, 3.501, 6.703], [6.057, 0.683, 7.621], [1.394, 5.751, 9.06], [0.963, 6.709, 2.329], [8.444, 2.359, 8.322], [3.357, 5.044, 1.272], [8.663, 8.609, 0.098], [7.437, 2.42, 1.35], [7.884, 9.325, 5.776], [9.874, 0.222, 1.3], [5.767, 6.735, 2.694], [5.428, 2.505, 4.296], [4.627, 5.094, 5.003], [5.64, 0.278, 0.069], [3.267, 3.742, 9.386], [6.848, 6.951, 6.864], [9.733, 7.873, 4.259], [7.256, 4.682, 4.205], [9.225, 6.97, 8.284], [9.868, 0.029, 9.054], [9.484, 4.317, 6.974], [10.337, 5.436, 4.48], [6.199, 6.181, 10.262]], "Si": [[9.8, 2.834, 7.547], [9.927, 9.647, 0.04], [10.14, 6.573, 3.339], [2.657, 0.084, 4.051]]}}, "run_times": ["a learned potential's quench at 7 K/ps in LAMMPS, 4 melts to a run, 4 runs (400 to 403 atoms): 2,199 to 4,272 s each on 4 vCPUs (Intel Xeon).", "a learned potential's quench of 6 small cells in LAMMPS (82 atoms): 133 s on 4 vCPUs (Intel Xeon).", "r²SCAN relaxation, 6 runs (77 to 82 atoms): 45 to 78 s each on 16 vCPUs (AMD EPYC, Intel Xeon).", "r²SCAN single point, 6 runs (77 to 82 atoms): 6 to 12 s each on 16 vCPUs (AMD EPYC, Intel Xeon).", "HSE06 single point, 6 runs (77 to 82 atoms): 13 to 36 s each on 16 vCPUs (AMD EPYC, Intel Xeon)."]}